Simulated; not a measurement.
{"material": "P-6m2 WC(10-10) on F-43m CdSe(100)", "family": "metals on semiconductors and insulators", "design": {"substrate": "CdSe F-43m", "film": "WC", "fit": 1}, "method": "One abrupt interface between two stoichiometric slabs in vacuum, at 0 K, with the film strained to the substrate. Indices are on the axes of each space group's standard setting. Each crystal was relaxed beforehand in r²SCAN+rVV10 in VASP. The learned potential PET-MAD ranked its faces and endings, and with D3 chose the arrangement, and but for magnetic metals and some other magnets set the film's thinning and inner displacements and each slab's far face, which DFT holds as they are. r²SCAN+rVV10 in our DFT code (PAW, 480 eV, dipole correction) relaxed up to 6 Å on each side of the interface, and the same atoms of each slab alone, for up to three pairs of endings. The values are those of the pair with the highest work of separation less the cost of its two cuts, which is the potential's less what the bare slabs gain in DFT. Band edges are those of the unstrained bulk crystals in HSE06, plus any spin–orbit shift from r²SCAN in VASP, lined up by the atoms' potentials in each slab's middle, and followed to the interface along any field there.", "check_against_measurements": {"summary": "The barriers were compared with published measurements on 249 pairs, whatever face was measured and with a pair's two barriers related by its measured gap, and were 0.45 eV off for electrons and 0.53 for holes (root mean square), with the largest misses on wide gaps. Their differences between two substrates under one metal beat predicting none, though for electrons only narrowly without the gaps of over 5 eV, but those between two metals on one substrate didn't: they were 0.44 eV off against 0.38, though 70% of those measured at 0.2 eV or more had the right sign. The works were compared with those of 62 pairs, mostly from liquid drops on ceramics or glass and then raised by 28% (the median by which the solid metals' calculated surface energies exceed their liquids' measured surface tensions), and were 0.76 J/m² too high on average, most of all on nitrides, SiC and diamond, and their differences were worse than predicting none (1.04 against 0.54 J/m²). The dipole is unchecked. Where two metals' barriers were calculated to differ by 0.65 eV or more, the measured difference was typically a third of that, so a ranking of metals is the calculation's, and may not hold in real contacts. The 25 electron barriers that were calculated at 0.6 eV or less, with 1.5 eV or more for holes, were 0.5 eV too low on average. About a fifth of the library was added after this comparison: most of its magnets, ordered alloys and semimetals, every crystal of over 24 atoms, and those with Pr, Nd or a noble gas. Eleven electron barriers with those metals, seven of them Cr's, were then 0.77 eV off, or 0.43 without Cr on BN, which was 2.2 eV too low. Three more were stopped unfinished.", "properties": {"electron barrier": {"bar": "missed, with an error in a change of substrate of 0.63 eV, against a bar of 0.40 and 1.31 for predicting no change", "least_change_taken_as_resolved": "0.65 eV"}, "hole barrier": {"bar": "missed, with an error in a change of substrate of 0.80 eV, against a bar of 0.40 and 1.71 for predicting no change", "least_change_taken_as_resolved": "0.8 eV"}}, "failed": {"a barrier's change between two metals on one substrate": "an error of 0.44 eV, against a bar of 0.40 and 0.38 for predicting no change", "work of separation": "an error in a change of 1.04 J/m², against a bar of 0.45 and 0.54 for predicting no change"}}, "known_limit": "Against measurements of liquid metals on crystals with a gap, this method's works of separation did worse than predicting no change. They are those of ideal, clean faces, and can be many times the measured ones, above all on diamond, SiC and nitrides. Our DFT code often warns that a k-mesh, which is shifted off Γ, lacks the crystal's symmetry. For 107 bulk crystals with that warning, the HSE06 gaps were within 0.1 eV of VASP's. Its effect on the slabs is untested.", "warnings": ["Nothing tests how far the two crystals would react in time, or whether this interface could be grown. Other faces, endings or oxygen contents can give very different values."], "caution": "Some of these results are doubtful; see the notes after them.", "substrate": {"formula": "CdSe", "space_group": "F-43m", "lattice_lengths_A": [6.111, 6.111, 6.111], "face": "(100)", "cells_in_the_ending": 2, "outer_planes_before_relaxing": "Se, Cd₂ at 1.5 Å", "on_the_relaxed_bare_face": "each element's outermost atom lies at a depth of 0.0 Å for Se and 0.8 Å for Cd", "hse06_gap_eV": 1.39, "r2scan_rvv10_gap_without_spin_orbit_coupling_eV": 1.01, "spin_orbit_coupling_included": true, "bare_ionisation_energy_eV": 5.69, "bare_electron_affinity_eV": 4.3}, "film": {"formula": "WC", "space_group": "P-6m2", "lattice_lengths_A": [2.905, 2.905, 2.833], "face": "(10-10)", "cells_in_the_ending": 1, "outer_planes_before_relaxing": "C, W at 0.8 Å, C at 2.5 Å", "on_the_relaxed_bare_face": "each element's outermost atom lies at a depth of 0.0 Å for C and 0.6 Å for W", "note": "The lattice lengths are the unstrained crystal's, and the bare levels the strained film's.", "bare_work_function_eV": 5.47}, "fit": "9 cells of WC(10-10) on 4 of CdSe(100), with [1-210] along [01-1], in 74.7 Å² and 154 atoms; the film is strained by +1.7% and −0.8% in the plane and −0.3% along its normal", "values": {"electron_barrier_eV": 0.19, "hole_barrier_eV": 1.2, "work_of_separation_J_per_m2": 1.2, "shortest_distance_across_A": 1.94, "interface_dipole_eV": 0.98}, "standard_errors": {"electron_barrier_eV": 0.2, "hole_barrier_eV": 0.2, "interface_dipole_eV": 0.2}, "definitions": {"electron_barrier_eV": "The substrate's conduction edge less the Fermi level.", "hole_barrier_eV": "The Fermi level less the substrate's valence edge.", "work_of_separation_J_per_m2": "The energy to part the interface into two relaxed slabs, with the film still strained.", "shortest_distance_across_A": "The shortest distance between an atom of the substrate and one of the film.", "interface_dipole_eV": "How far joining raises the film's levels against the substrate's, from where a common vacuum level puts them.", "standard_errors": "Rough allowances for tied endings, a field in a slab, charge in r²SCAN's bands or a semimetal's gap on the k-mesh. They aren't statistical, and leave out the method's own error."}, "search": ["the learned potential PET-MAD, with D3's dispersion, relaxed 32 placings of 2 pairs of endings, and has a work of separation of 1.06 J/m² for this one", "CdSe(100) is made neutral by a partly filled outer plane, and ends, before relaxing and in 2 cells of its face, in Se, Cd₂ at 1.5 Å", "WC ends, before relaxing and in one cell of its face, in C, W at 0.8 Å, C at 2.5 Å"], "other_endings": ["in the same DFT with CdSe ending in Cd, Se₂ at 1.5 Å, which ranks 0.40 J/m² behind: electron barrier 1.13 eV, hole barrier 0.26 eV, dipole −0.10 eV and work of separation 0.51 J/m², with a bare ionisation energy of 5.83 eV for CdSe and C–Cd nearest across (its joined cell's furthest atom, of Cd, moved 0.60 Å; less sure, for a rearranged bare slab)"], "bonding": "shortest distance across 1.94 Å (C–Se, the film's atom first); contacts within 1.17 times their covalent radii and 0.7 Å of both atoms' shortest: C–Se 4.0 per nm² at 1.94–2.04 Å, C–Cd 8.0 per nm² at 2.33–2.57 Å, W–Se 2.7 per nm² at 2.72–2.74 Å, W–Cd 5.4 per nm² at 3.10–3.14 Å", "structure": {"cell_A": [[0.0, 8.642, 0.0], [-8.642, 0.0, 0.0], [0.0, 0.0, 50.4]], "symbols": "Se Cd Cd Se Se Cd Cd Se Se Cd Cd Se Se Cd Cd Se Se Cd Cd Se Se Cd Cd Se Se Cd Cd Se Se Cd Cd Se Se Cd Cd Se Se Cd Cd Se Se Cd Cd Se Se Cd Cd Se Se Cd Cd Se Se Cd Cd Se Se Cd Cd Se Se Cd Cd Se W C W C W C W C W C W C W C W C W C W C W C W C W C W C W C W C W C W C W C W C W C W C W C W C W C W C W C W C W C W C W C W C W C W C W C W C W C W C W C W C W C W C W C W C W C", "substrate_atoms": 64, "positions_from_the_learned_potential_A": [[-6.5, 4.31, 7.22], [-2.17, 7.0, 9.11], [-2.16, 1.64, 9.1], [-0.01, 2.16, 10.56], [-0.0, 6.48, 10.55], [-4.3, 4.32, 12.1], [-0.02, 4.33, 12.1], [-6.48, 4.32, 13.62], [-2.16, 4.32, 13.62], [-6.48, 2.16, 15.15], [-2.16, 2.16, 15.15], [-0.0, 2.16, 16.68], [0.0, 6.48, 16.68], [-0.0, 0.0, 18.21], [0.0, 4.32, 18.21], [-6.48, 4.32, 19.73], [-2.16, 4.32, 19.73], [-2.16, 6.48, 21.26], [-2.16, 2.16, 21.26], [0.0, 2.16, 22.79], [0.0, 6.48, 22.79], [-0.0, 0.0, 24.32], [0.0, 4.32, 24.32], [-6.48, 4.32, 25.84], [-2.16, 4.32, 25.84], [-6.43, 2.12, 27.35], [-6.52, 6.52, 27.36], [-0.0, 2.24, 28.86], [-0.05, 6.57, 28.94], [-0.6, 0.15, 30.4], [-8.08, 4.37, 30.41], [-2.32, 4.27, 31.01], [-2.18, 8.63, 7.22], [-6.49, 2.68, 9.11], [-6.48, 5.97, 9.1], [-4.33, 6.48, 10.56], [-4.32, 2.16, 10.55], [-8.62, 0.0, 12.1], [-4.34, 0.01, 12.1], [-2.16, 0.0, 13.62], [-6.48, 8.64, 13.62], [-2.16, 6.48, 15.15], [-6.48, 6.48, 15.15], [-4.32, 6.48, 16.68], [-4.32, 2.16, 16.68], [-4.32, 4.32, 18.21], [-4.32, 0.0, 18.21], [-2.16, 0.0, 19.73], [-6.48, 0.0, 19.73], [-6.48, 2.16, 21.26], [-6.48, 6.48, 21.26], [-4.32, 6.48, 22.79], [-4.32, 2.16, 22.79], [-4.32, 4.32, 24.32], [-4.32, 0.0, 24.32], [-2.16, 0.0, 25.84], [-6.48, 0.0, 25.84], [-2.15, 6.45, 27.34], [-2.18, 2.19, 27.33], [-4.34, 6.33, 28.88], [-4.3, 2.1, 28.95], [-5.17, 4.21, 30.42], [-3.57, 8.49, 30.26], [-6.31, 8.57, 30.9], [-6.67, 4.26, 43.18], [-5.23, 5.7, 42.45], [-6.67, 5.7, 40.75], [-5.23, 4.26, 39.9], [-6.67, 4.26, 38.23], [-5.23, 5.7, 37.39], [-6.66, 5.69, 35.72], [-5.24, 4.26, 34.89], [-6.66, 4.26, 33.11], [-5.2, 5.72, 32.5], [-6.67, 7.14, 43.18], [-5.23, 8.58, 42.45], [-6.67, 8.58, 40.75], [-5.23, 7.14, 39.9], [-6.67, 7.14, 38.23], [-5.23, 8.58, 37.39], [-6.66, 8.58, 35.71], [-5.23, 7.13, 34.88], [-6.67, 7.13, 33.18], [-5.22, 8.58, 32.52], [-6.67, 1.38, 43.18], [-5.23, 2.82, 42.45], [-6.67, 2.82, 40.75], [-5.23, 1.38, 39.9], [-6.67, 1.38, 38.23], [-5.23, 2.82, 37.39], [-6.66, 2.82, 35.72], [-5.23, 1.38, 34.88], [-6.67, 1.39, 33.17], [-5.2, 2.8, 32.5], [-3.79, 4.26, 43.18], [-2.35, 5.7, 42.45], [-3.79, 5.7, 40.75], [-2.35, 4.26, 39.9], [-3.79, 4.26, 38.23], [-2.35, 5.7, 37.39], [-3.78, 5.7, 35.72], [-2.34, 4.25, 34.93], [-3.82, 4.26, 33.26], [-2.34, 5.65, 32.48], [-3.79, 7.14, 43.18], [-2.35, 8.58, 42.45], [-3.79, 8.58, 40.75], [-2.35, 7.14, 39.9], [-3.79, 7.14, 38.23], [-2.35, 8.58, 37.39], [-3.79, 8.58, 35.7], [-2.35, 7.14, 34.87], [-3.79, 7.12, 33.18], [-2.36, 8.58, 32.39], [-3.79, 1.38, 43.18], [-2.35, 2.82, 42.45], [-3.79, 2.82, 40.75], [-2.35, 1.38, 39.9], [-3.79, 1.38, 38.23], [-2.35, 2.82, 37.39], [-3.79, 2.81, 35.72], [-2.35, 1.38, 34.87], [-3.79, 1.41, 33.18], [-2.34, 2.86, 32.49], [-0.91, 4.26, 43.18], [-8.11, 5.7, 42.45], [-0.91, 5.7, 40.75], [-8.11, 4.26, 39.9], [-0.91, 4.26, 38.23], [-8.11, 5.7, 37.39], [-0.9, 5.7, 35.72], [-8.09, 4.25, 34.89], [-0.86, 4.25, 33.25], [-8.13, 5.71, 32.5], [-0.91, 7.14, 43.18], [-8.11, 8.58, 42.45], [-0.91, 8.58, 40.75], [-8.11, 7.14, 39.9], [-0.91, 7.14, 38.23], [-8.11, 8.58, 37.39], [-0.91, 8.58, 35.71], [-8.1, 7.13, 34.89], [-0.89, 7.12, 33.18], [-8.18, 8.57, 32.59], [-0.91, 1.38, 43.18], [-8.11, 2.82, 42.45], [-0.91, 2.82, 40.75], [-8.11, 1.38, 39.9], [-0.91, 1.38, 38.23], [-8.11, 2.82, 37.39], [-0.9, 2.81, 35.72], [-8.1, 1.38, 34.89], [-0.89, 1.39, 33.17], [-8.12, 2.8, 32.49]], "relaxed_positions_A": [[-6.5, 4.31, 7.22], [-2.17, 7.0, 9.11], [-2.16, 1.64, 9.1], [-0.01, 2.16, 10.56], [-0.0, 6.48, 10.55], [-4.3, 4.32, 12.1], [-0.02, 4.33, 12.1], [-6.48, 4.32, 13.62], [-2.16, 4.32, 13.62], [-6.48, 2.16, 15.15], [-2.16, 2.16, 15.15], [0.0, 2.16, 16.68], [0.0, 6.48, 16.68], [0.0, 0.0, 18.21], [0.0, 4.32, 18.21], [-6.48, 4.32, 19.73], [-2.16, 4.32, 19.73], [-2.16, 6.48, 21.26], [-2.16, 2.16, 21.26], [0.0, 2.16, 22.79], [0.0, 6.48, 22.79], [0.0, 0.0, 24.32], [0.0, 4.32, 24.32], [-6.48, 4.32, 25.84], [-2.16, 4.32, 25.84], [-6.42, 2.12, 27.38], [-6.42, 6.52, 27.38], [0.04, 2.18, 28.92], [0.03, 6.53, 28.92], [-0.47, 0.04, 30.46], [-8.19, 4.36, 30.5], [-2.37, 4.27, 31.01], [-2.18, 8.63, 7.22], [-6.49, 2.68, 9.11], [-6.48, 5.97, 9.1], [-4.33, 6.48, 10.56], [-4.32, 2.16, 10.55], [-8.62, 0.0, 12.1], [-4.34, 0.01, 12.1], [-2.16, 0.0, 13.62], [-6.48, 8.64, 13.62], [-2.16, 6.48, 15.15], [-6.48, 6.48, 15.15], [-4.32, 6.48, 16.68], [-4.32, 2.16, 16.68], [-4.32, 4.32, 18.21], [-4.32, 0.0, 18.21], [-2.16, 0.0, 19.73], [-6.48, 0.0, 19.73], [-6.48, 2.16, 21.26], [-6.48, 6.48, 21.26], [-4.32, 6.48, 22.79], [-4.32, 2.16, 22.79], [-4.32, 4.32, 24.32], [-4.32, 0.0, 24.32], [-2.16, 0.0, 25.84], [-6.48, 0.0, 25.84], [-2.1, 6.45, 27.33], [-2.1, 2.2, 27.35], [-4.24, 6.33, 28.86], [-4.24, 2.16, 28.88], [-5.13, 4.24, 30.49], [-3.48, 8.55, 30.25], [-6.13, 8.53, 30.84], [-6.71, 4.26, 43.2], [-5.27, 5.7, 42.48], [-6.71, 5.7, 40.77], [-5.27, 4.26, 39.92], [-6.71, 4.26, 38.25], [-5.27, 5.7, 37.42], [-6.71, 5.71, 35.75], [-5.28, 4.26, 34.93], [-6.7, 4.26, 33.22], [-5.24, 5.71, 32.53], [-6.71, 7.14, 43.2], [-5.27, 8.58, 42.48], [-6.71, 8.58, 40.77], [-5.27, 7.14, 39.92], [-6.71, 7.14, 38.25], [-5.27, 8.58, 37.42], [-6.71, 8.58, 35.74], [-5.27, 7.14, 34.9], [-6.71, 7.13, 33.22], [-5.31, 8.59, 32.59], [-6.71, 1.38, 43.2], [-5.27, 2.82, 42.48], [-6.71, 2.82, 40.77], [-5.27, 1.38, 39.92], [-6.71, 1.38, 38.25], [-5.27, 2.82, 37.42], [-6.71, 2.82, 35.75], [-5.27, 1.38, 34.9], [-6.71, 1.4, 33.23], [-5.24, 2.82, 32.53], [-3.83, 4.26, 43.2], [-2.39, 5.7, 42.48], [-3.83, 5.7, 40.77], [-2.39, 4.26, 39.92], [-3.83, 4.26, 38.25], [-2.39, 5.7, 37.42], [-3.83, 5.71, 35.75], [-2.38, 4.26, 34.95], [-3.85, 4.26, 33.32], [-2.38, 5.63, 32.53], [-3.83, 7.14, 43.2], [-2.39, 8.58, 42.48], [-3.83, 8.58, 40.77], [-2.39, 7.14, 39.92], [-3.83, 7.14, 38.25], [-2.39, 8.58, 37.42], [-3.82, 8.58, 35.72], [-2.39, 7.14, 34.88], [-3.84, 7.12, 33.21], [-2.46, 8.59, 32.37], [-3.83, 1.38, 43.2], [-2.39, 2.82, 42.48], [-3.83, 2.82, 40.77], [-2.39, 1.38, 39.92], [-3.83, 1.38, 38.25], [-2.39, 2.82, 37.42], [-3.83, 2.81, 35.75], [-2.39, 1.39, 34.88], [-3.84, 1.42, 33.21], [-2.37, 2.9, 32.53], [-0.95, 4.26, 43.2], [-8.15, 5.7, 42.48], [-0.95, 5.7, 40.77], [-8.15, 4.26, 39.92], [-0.95, 4.26, 38.25], [-8.15, 5.7, 37.42], [-0.95, 5.71, 35.75], [-8.13, 4.26, 34.94], [-0.91, 4.26, 33.31], [-8.17, 5.7, 32.54], [-0.95, 7.14, 43.2], [-8.15, 8.58, 42.48], [-0.95, 8.58, 40.77], [-8.15, 7.14, 39.92], [-0.95, 7.14, 38.25], [-8.15, 8.58, 37.42], [-0.95, 8.58, 35.73], [-8.15, 7.14, 34.91], [-0.93, 7.12, 33.2], [-8.22, 8.59, 32.62], [-0.95, 1.38, 43.2], [-8.15, 2.82, 42.48], [-0.95, 2.82, 40.77], [-8.15, 1.38, 39.92], [-0.95, 1.38, 38.25], [-8.15, 2.82, 37.42], [-0.95, 2.81, 35.75], [-8.15, 1.39, 34.91], [-0.92, 1.41, 33.2], [-8.17, 2.82, 32.55]], "largest_force_eV_per_A": 0.064}, "notes_on_the_results": {"warnings": ["CdSe's bare levels, and so the dipole, are those of its partly filled plane, and may be far from a real surface's. So may the line-up, where the crystals hardly bond.", "The Fermi level has reached r²SCAN's own conduction band, whose carriers hold it back, so the barriers are less sure. The edges are read just behind the relaxed atoms.", "Alone, the slab of CdSe has rearranged, moving an atom of Se by 3.5 Å. Its bare levels are that slab's, and the work is measured against it."]}, "run_times": ["structure search with the learned potential PET-MAD and D3 (154 atoms): 304 s on 16 vCPUs (AMD EPYC).", "r²SCAN+rVV10 potentials and edges of a bulk crystal in our DFT code (2 atoms): 6 s on 16 vCPUs (Intel Xeon).", "HSE06 band edges of a bulk crystal in our DFT code (2 atoms): 11 s on 16 vCPUs (Intel Xeon).", "r²SCAN+rVV10 relaxation of a slab in our DFT code, 5 runs (64 to 154 atoms): 78 to 596 s each on 16 vCPUs (AMD EPYC, Intel Xeon).", "r²SCAN+rVV10 single point of a slab in our DFT code, 5 runs (64 to 154 atoms): 66 to 580 s each on 16 vCPUs (AMD EPYC)."]}